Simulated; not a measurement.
{"material": "R-3m PdCoO₂(0001) on Cmce FeSi₂(201)", "family": "metals on semiconductors and insulators", "design": {"substrate": "FeSi2", "film": "PdCoO2", "fit": 1}, "method": "One abrupt interface between two stoichiometric slabs in vacuum, at 0 K, with the film strained to the substrate. Indices are on the axes of each space group's standard setting. Each crystal was relaxed beforehand in r²SCAN+rVV10 in VASP. The learned potential PET-MAD ranked its faces and endings, and with D3 chose the arrangement, and but for magnetic metals and some other magnets set the film's thinning and inner displacements and each slab's far face, which DFT holds as they are. r²SCAN+rVV10 in our DFT code (PAW, 480 eV, dipole correction) relaxed up to 6 Å on each side of the interface, and the same atoms of each slab alone, for up to three pairs of endings. The values are those of the pair with the highest work of separation less the cost of its two cuts, which is the potential's less what the bare slabs gain in DFT. Band edges are those of the unstrained bulk crystals in HSE06, plus any spin–orbit shift from r²SCAN in VASP, lined up by the atoms' potentials in each slab's middle, and followed to the interface along any field there.", "check_against_measurements": {"summary": "The barriers were compared with published measurements on 249 pairs, whatever face was measured and with a pair's two barriers related by its measured gap, and were 0.45 eV off for electrons and 0.53 for holes (root mean square), with the largest misses on wide gaps. Their differences between two substrates under one metal beat predicting none, though for electrons only narrowly without the gaps of over 5 eV, but those between two metals on one substrate didn't: they were 0.44 eV off against 0.38, though 70% of those measured at 0.2 eV or more had the right sign. The works were compared with those of 62 pairs, mostly from liquid drops on ceramics or glass and then raised by 28% (the median by which the solid metals' calculated surface energies exceed their liquids' measured surface tensions), and were 0.76 J/m² too high on average, most of all on nitrides, SiC and diamond, and their differences were worse than predicting none (1.04 against 0.54 J/m²). The dipole is unchecked. Where two metals' barriers were calculated to differ by 0.65 eV or more, the measured difference was typically a third of that, so a ranking of metals is the calculation's, and may not hold in real contacts. The 25 electron barriers that were calculated at 0.6 eV or less, with 1.5 eV or more for holes, were 0.5 eV too low on average. About a fifth of the library was added after this comparison: most of its magnets, ordered alloys and semimetals, every crystal of over 24 atoms, and those with Pr, Nd or a noble gas. Eleven electron barriers with those metals, seven of them Cr's, were then 0.77 eV off, or 0.43 without Cr on BN, which was 2.2 eV too low. Three more were stopped unfinished.", "properties": {"electron barrier": {"bar": "missed, with an error in a change of substrate of 0.63 eV, against a bar of 0.40 and 1.31 for predicting no change", "least_change_taken_as_resolved": "0.65 eV"}, "hole barrier": {"bar": "missed, with an error in a change of substrate of 0.80 eV, against a bar of 0.40 and 1.71 for predicting no change", "least_change_taken_as_resolved": "0.8 eV"}}, "failed": {"a barrier's change between two metals on one substrate": "an error of 0.44 eV, against a bar of 0.40 and 0.38 for predicting no change", "work of separation": "an error in a change of 1.04 J/m², against a bar of 0.45 and 0.54 for predicting no change"}}, "known_limit": "Against measurements of liquid metals on crystals with a gap, this method's works of separation did worse than predicting no change. They are those of ideal, clean faces, and can be many times the measured ones, above all on diamond, SiC and nitrides.", "warnings": ["Nothing tests how far the two crystals would react in time, or whether this interface could be grown. Other faces, endings or oxygen contents can give very different values."], "caution": "Some of these results are doubtful; see the notes after them.", "substrate": {"formula": "FeSi2", "space_group": "Cmce", "lattice_lengths_A": [9.8, 7.695, 7.743], "face": "(201)", "cells_in_the_ending": 1, "outer_planes_before_relaxing": "Si₂, Fe at 0.4 Å, FeSi₂ at 0.9 Å, FeSi₂ at 1.4 Å (the cut goes through a plane of FeSi₄, and leaves it partly filled, with Si₂)", "on_the_relaxed_bare_face": "each element's outermost atom lies at a depth of 0.0 Å for Si and 0.4 Å for Fe", "hse06_gap_eV": 1.62, "r2scan_rvv10_gap_without_spin_orbit_coupling_eV": 0.97, "spin_orbit_coupling_included": false, "bare_ionisation_energy_eV": 5.16, "bare_electron_affinity_eV": 3.54}, "film": {"formula": "PdCoO2", "space_group": "R-3m", "lattice_lengths_A": [2.817, 2.817, 17.74], "face": "(0001)", "cells_in_the_ending": 1, "outer_planes_before_relaxing": "Pd, O at 2.0 Å, Co at 3.0 Å", "on_the_relaxed_bare_face": "each element's outermost atom lies at a depth of 0.0 Å for Pd, 2.0 Å for O and 3.0 Å for Co", "note": "The lattice lengths are the unstrained crystal's, and the bare levels the strained film's.", "bare_work_function_eV": 4.42}, "fit": "10 cells of PdCoO₂(0001) on 1 of FeSi₂(201), with [41-50] along [010], in 70.5 Å² and 212 atoms; the film is strained by +4.9% and −2.2% in the plane and −0.2% along its normal", "values": {"electron_barrier_eV": 1.18, "hole_barrier_eV": 0.45, "work_of_separation_J_per_m2": 4.75, "shortest_distance_across_A": 2.24, "interface_dipole_eV": -0.3}, "standard_errors": {"work_of_separation_J_per_m2": 0.05, "electron_barrier_eV": 0.04, "hole_barrier_eV": 0.04, "interface_dipole_eV": 0.05, "shortest_distance_across_A": 0.04}, "definitions": {"electron_barrier_eV": "The substrate's conduction edge less the Fermi level.", "hole_barrier_eV": "The Fermi level less the substrate's valence edge.", "work_of_separation_J_per_m2": "The energy to part the interface into two relaxed slabs, with the film still strained.", "shortest_distance_across_A": "The shortest distance between an atom of the substrate and one of the film.", "interface_dipole_eV": "How far joining raises the film's levels against the substrate's, from where a common vacuum level puts them.", "standard_errors": "Rough allowances for tied endings, a field in a slab, charge in r²SCAN's bands or a semimetal's gap on the k-mesh. They aren't statistical, and leave out the method's own error."}, "search": ["the learned potential PET-MAD, with D3's dispersion, relaxed 120 placings of 6 pairs of endings, and has a work of separation of 4.79 J/m² for this one", "FeSi₂ ends, before relaxing and in one cell of its face, in Si₂, Fe at 0.4 Å, FeSi₂ at 0.9 Å, FeSi₂ at 1.4 Å (the cut goes through a plane of FeSi₄, and leaves it partly filled, with Si₂)", "PdCoO₂ ends, before relaxing and in one cell of its face, in Pd, O at 2.0 Å, Co at 3.0 Å"], "other_endings": ["in the same DFT with FeSi₂ ending in Si, FeSi at 0.4 Å, FeSi₂ at 1.1 Å, FeSi₂ at 1.4 Å (the cut goes through a plane of FeSi₂, and leaves it partly filled, with Si), which ranks 0.04 J/m² behind: electron barrier 1.26 eV, hole barrier 0.36 eV, dipole −0.28 eV and work of separation 4.76 J/m², with a bare ionisation energy of 5.06 eV for FeSi₂ and Pd–Si nearest across (its joined cell's furthest atom, of Si, moved 1.52 Å; less sure, for charge in r²SCAN's own bands, states deep in a bare slab's gap, a rearranged joined cell and the start of a reaction or of mixing)", "in the same DFT with FeSi₂ ending in another arrangement of the same planes, which ranks 0.08 J/m² behind: electron barrier 1.21 eV, hole barrier 0.42 eV, dipole −0.20 eV and work of separation 4.65 J/m², with a bare ionisation energy of 5.04 eV for FeSi₂ and Pd–Si nearest across (its joined cell's furthest atom, of Pd, moved 0.96 Å; less sure, for states deep in a bare slab's gap and the start of a reaction or of mixing)", "another pair of endings ties with the first, in this ranking or in the potential's alone, so its values could have come first"], "bonding": "shortest distance across 2.24 Å (Pd–Si, the film's atom first); contacts within 1.17 times their covalent radii and 0.7 Å of both atoms' shortest: Pd–Si 28.4 per nm² at 2.24–2.78 Å, Pd–Fe 15.6 per nm² at 2.39–3.04 Å", "structure": {"cell_A": [[7.695, 0.0, 0.0], [3.847, 9.163, 0.0], [0.0, 0.0, 48.0]], "symbols": "Si Si Fe Fe Si Si Si Si Fe Fe Si Si Si Si Fe Fe Si Si Si Si Fe Fe Si Si Si Si Fe Fe Si Si Si Si Fe Fe Si Si Si Si Fe Fe Si Si Si Si Fe Fe Si Si Si Si Fe Fe Si Si Si Si Fe Fe Si Si Si Si Fe Fe Si Si Si Si Fe Fe Si Si Si Si Fe Fe Si Si Si Si Fe Fe Si Si Si Si Fe Fe Si Si Si Si Fe Fe Si Si Si Si Fe Fe Si Si Si Si Fe Fe Si Si Si Si Fe Fe Si Si Si Si Fe Fe Si Si Si Si Fe Fe Si Si Si Si Fe Fe Si Si O Co O Pd O Co O Pd O Co O Pd O Co O Pd O Co O Pd O Co O Pd O Co O Pd O Co O Pd O Co O Pd O Co O Pd O Co O Pd O Co O Pd O Co O Pd O Co O Pd O Co O Pd O Co O Pd O Co O Pd O Co O Pd O Co O Pd O Co O Pd", "substrate_atoms": 132, "positions_from_the_learned_potential_A": [[8.11, 2.83, 7.19], [7.86, 7.18, 7.29], [7.65, 5.03, 7.68], [2.34, 1.92, 8.09], [2.09, 4.27, 8.06], [5.58, 8.92, 8.21], [5.56, 4.89, 8.51], [5.99, 0.37, 8.54], [6.28, 2.7, 8.6], [7.72, 8.67, 8.97], [3.51, 6.08, 9.15], [8.06, 1.49, 9.21], [7.29, 6.37, 9.44], [4.24, 1.86, 9.31], [3.88, 8.32, 9.57], [9.16, 5.18, 10.1], [9.46, 7.55, 10.07], [2.14, 2.94, 10.15], [5.96, 8.18, 10.53], [5.57, 3.58, 10.59], [5.32, 5.97, 10.63], [7.7, 2.8, 11.09], [4.21, 0.22, 11.22], [3.48, 4.77, 11.28], [0.35, 0.49, 11.44], [7.34, 5.06, 11.5], [3.85, 2.45, 11.65], [10.05, 8.44, 12.12], [5.96, 1.66, 12.17], [9.43, 6.23, 12.22], [1.74, 2.31, 12.57], [5.95, 6.86, 12.64], [2.37, 0.08, 12.64], [3.85, 6.07, 13.14], [7.35, 3.47, 13.31], [8.04, 8.03, 13.34], [3.5, 3.77, 13.5], [4.19, 8.33, 13.53], [7.69, 5.72, 13.69], [5.33, 2.54, 14.19], [5.59, 4.94, 14.22], [5.95, 0.32, 14.27], [9.8, 5.59, 14.63], [1.74, 0.97, 14.68], [1.49, 3.36, 14.71], [3.85, 0.18, 15.21], [4.19, 6.74, 15.38], [7.35, 2.14, 15.41], [8.04, 7.04, 15.57], [3.5, 2.44, 15.6], [3.85, 9.0, 15.76], [6.21, 5.82, 16.26], [5.95, 8.21, 16.29], [5.59, 3.59, 16.34], [9.44, 8.86, 16.7], [2.1, 4.24, 16.76], [10.06, 6.63, 16.78], [7.69, 3.45, 17.28], [3.5, 0.85, 17.45], [4.19, 5.41, 17.48], [7.35, 1.15, 17.64], [8.04, 5.71, 17.67], [3.85, 3.1, 17.83], [5.33, 9.09, 18.33], [1.74, 2.32, 18.36], [5.95, 6.86, 18.41], [5.95, 2.97, 18.77], [9.44, 7.51, 18.83], [5.33, 0.74, 18.85], [3.85, 6.72, 19.35], [8.04, 4.12, 19.52], [7.35, 8.68, 19.55], [4.19, 4.42, 19.71], [11.2, 8.98, 19.74], [7.69, 6.38, 19.9], [2.36, 3.2, 20.4], [9.8, 5.59, 20.43], [1.74, 0.97, 20.48], [5.59, 6.24, 20.84], [5.95, 1.62, 20.9], [6.21, 4.01, 20.92], [3.85, 0.83, 21.42], [3.5, 7.39, 21.59], [8.04, 2.79, 21.62], [7.35, 7.69, 21.78], [4.19, 3.09, 21.81], [7.69, 0.48, 21.97], [9.18, 6.47, 22.47], [9.44, 8.86, 22.5], [2.1, 4.24, 22.55], [2.1, 0.35, 22.91], [5.59, 4.89, 22.97], [5.33, 7.28, 22.99], [7.69, 4.1, 23.49], [4.19, 1.5, 23.66], [3.5, 6.06, 23.69], [8.04, 1.8, 23.85], [7.35, 6.36, 23.88], [3.85, 3.76, 24.04], [6.2, 0.58, 24.53], [5.95, 2.98, 24.57], [9.44, 7.52, 24.6], [1.75, 3.61, 24.97], [5.95, 8.15, 25.02], [2.35, 1.38, 25.03], [3.85, 7.36, 25.54], [7.37, 4.78, 25.71], [4.18, 0.18, 25.71], [3.51, 5.06, 25.93], [0.34, 0.44, 25.94], [7.69, 7.03, 26.06], [5.33, 3.86, 26.62], [5.6, 6.24, 26.64], [5.94, 1.62, 26.68], [9.8, 6.92, 27.0], [1.73, 2.23, 27.08], [9.21, 4.65, 27.1], [3.83, 1.47, 27.54], [4.22, 8.01, 27.83], [7.35, 3.44, 27.74], [8.0, 8.37, 27.89], [3.47, 3.66, 28.05], [7.67, 1.11, 28.16], [6.22, 7.11, 28.66], [2.1, 0.35, 28.83], [5.68, 4.88, 28.74], [5.53, 1.14, 29.12], [9.83, 5.65, 29.08], [9.99, 8.03, 29.04], [7.8, 4.77, 29.51], [8.07, 2.55, 29.84], [8.0, 7.21, 30.02], [7.1, 2.51, 40.81], [8.14, 3.74, 39.95], [9.2, 4.97, 38.98], [9.18, 4.97, 37.01], [9.17, 4.97, 35.04], [7.14, 2.52, 34.06], [8.2, 3.78, 33.18], [1.63, 3.54, 31.38], [1.72, 0.67, 40.81], [2.76, 1.91, 39.95], [3.81, 3.14, 38.98], [3.8, 3.14, 37.01], [3.81, 3.14, 35.01], [1.77, 0.72, 34.05], [2.8, 1.97, 33.11], [3.38, 1.92, 30.13], [4.41, 1.59, 40.81], [5.45, 2.82, 39.95], [6.5, 4.06, 38.98], [6.49, 4.05, 37.01], [6.48, 4.03, 35.01], [4.45, 1.64, 34.05], [5.52, 2.85, 33.09], [5.98, 2.85, 30.93], [5.18, 7.09, 40.81], [6.22, 8.32, 39.95], [3.43, 0.39, 38.98], [3.41, 0.39, 37.01], [3.4, 0.41, 35.01], [5.22, 7.13, 34.06], [6.29, 8.38, 33.13], [6.34, 8.55, 31.01], [7.87, 8.0, 40.81], [5.07, 0.07, 39.95], [6.12, 1.31, 38.98], [6.11, 1.31, 37.01], [6.09, 1.3, 35.01], [7.91, 8.05, 34.1], [5.11, 0.11, 33.17], [9.03, 9.13, 31.13], [10.57, 8.92, 40.81], [7.76, 0.99, 39.95], [1.12, 2.22, 38.98], [1.1, 2.22, 37.01], [1.08, 2.2, 35.02], [10.62, 8.94, 34.08], [7.82, 0.98, 33.09], [7.76, 0.63, 30.96], [7.49, 5.25, 40.81], [8.53, 6.49, 39.95], [9.58, 7.72, 38.98], [9.57, 7.72, 37.01], [9.56, 7.73, 35.04], [7.54, 5.28, 34.1], [8.59, 6.52, 33.21], [9.56, 6.31, 31.34], [10.18, 6.17, 40.81], [3.53, 7.4, 39.95], [4.58, 8.64, 38.98], [4.57, 8.64, 37.01], [4.56, 8.63, 35.01], [10.24, 6.2, 34.11], [3.57, 7.43, 33.13], [4.22, 7.14, 30.21], [2.1, 3.42, 40.81], [3.14, 4.65, 39.95], [4.2, 5.89, 38.98], [4.18, 5.89, 37.01], [4.2, 5.88, 35.01], [2.16, 3.45, 34.11], [3.18, 4.7, 33.12], [3.91, 4.53, 30.22], [4.8, 4.34, 40.81], [5.84, 5.57, 39.95], [6.89, 6.81, 38.98], [6.88, 6.8, 37.01], [6.86, 6.81, 35.02], [4.84, 4.37, 34.04], [5.91, 5.61, 33.13], [6.29, 5.76, 31.13]], "relaxed_positions_A": [[8.11, 2.83, 7.19], [7.86, 7.18, 7.29], [7.65, 5.03, 7.68], [2.34, 1.92, 8.09], [2.09, 4.27, 8.06], [5.58, 8.92, 8.21], [5.56, 4.89, 8.51], [5.99, 0.37, 8.54], [6.28, 2.7, 8.6], [7.72, 8.67, 8.97], [3.51, 6.08, 9.15], [8.06, 1.49, 9.21], [7.29, 6.37, 9.44], [4.24, 1.86, 9.31], [3.88, 8.32, 9.57], [9.16, 5.18, 10.1], [9.46, 7.55, 10.07], [2.14, 2.94, 10.15], [5.96, 8.18, 10.53], [5.57, 3.58, 10.59], [5.32, 5.97, 10.63], [7.7, 2.8, 11.09], [4.21, 0.22, 11.22], [3.48, 4.77, 11.28], [0.35, 0.49, 11.44], [7.34, 5.06, 11.5], [3.85, 2.45, 11.65], [10.05, 8.44, 12.12], [5.96, 1.66, 12.17], [9.43, 6.23, 12.22], [1.74, 2.31, 12.57], [5.95, 6.86, 12.64], [2.37, 0.08, 12.64], [3.85, 6.07, 13.14], [7.35, 3.47, 13.31], [8.04, 8.03, 13.34], [3.5, 3.77, 13.5], [4.19, 8.33, 13.53], [7.69, 5.72, 13.69], [5.33, 2.54, 14.19], [5.59, 4.94, 14.22], [5.95, 0.32, 14.27], [9.8, 5.59, 14.63], [1.74, 0.97, 14.68], [1.49, 3.36, 14.71], [3.85, 0.18, 15.21], [4.19, 6.74, 15.38], [7.35, 2.14, 15.41], [8.04, 7.04, 15.57], [3.5, 2.44, 15.6], [3.85, 9.0, 15.76], [6.21, 5.82, 16.26], [5.95, 8.21, 16.29], [5.59, 3.59, 16.34], [9.44, 8.86, 16.7], [2.1, 4.24, 16.76], [10.06, 6.63, 16.78], [7.69, 3.45, 17.28], [3.5, 0.85, 17.45], [4.19, 5.41, 17.48], [7.35, 1.15, 17.64], [8.04, 5.71, 17.67], [3.85, 3.1, 17.83], [5.33, 9.09, 18.33], [1.74, 2.32, 18.36], [5.95, 6.86, 18.41], [5.95, 2.97, 18.77], [9.44, 7.51, 18.83], [5.33, 0.74, 18.85], [3.85, 6.72, 19.35], [8.04, 4.12, 19.52], [7.35, 8.68, 19.55], [4.19, 4.42, 19.71], [11.2, 8.98, 19.74], [7.69, 6.38, 19.9], [2.36, 3.2, 20.4], [9.8, 5.59, 20.43], [1.74, 0.97, 20.48], [5.59, 6.24, 20.84], [5.95, 1.62, 20.9], [6.21, 4.01, 20.92], [3.85, 0.83, 21.42], [3.5, 7.39, 21.59], [8.04, 2.79, 21.62], [7.35, 7.69, 21.78], [4.19, 3.09, 21.81], [7.69, 0.48, 21.97], [9.18, 6.47, 22.47], [9.44, 8.86, 22.5], [2.1, 4.24, 22.55], [2.1, 0.35, 22.91], [5.59, 4.89, 22.97], [5.33, 7.28, 22.99], [7.69, 4.1, 23.49], [4.19, 1.5, 23.66], [3.5, 6.06, 23.69], [8.04, 1.8, 23.85], [7.35, 6.36, 23.88], [3.85, 3.76, 24.04], [6.21, 0.58, 24.55], [5.95, 2.97, 24.58], [9.44, 7.51, 24.62], [1.75, 3.62, 24.99], [5.95, 8.16, 25.03], [2.36, 1.39, 25.05], [3.85, 7.38, 25.56], [7.36, 4.77, 25.73], [4.19, 0.18, 25.73], [3.51, 5.07, 25.94], [0.34, 0.46, 25.96], [7.69, 7.03, 26.1], [5.33, 3.86, 26.64], [5.59, 6.25, 26.66], [5.95, 1.62, 26.71], [9.81, 6.91, 27.04], [1.75, 2.22, 27.1], [9.2, 4.66, 27.14], [3.85, 1.48, 27.57], [4.22, 8.02, 27.84], [7.37, 3.43, 27.81], [8.02, 8.38, 27.93], [3.46, 3.65, 28.06], [7.69, 1.12, 28.21], [6.24, 7.14, 28.66], [2.11, 0.35, 28.83], [5.69, 4.89, 28.76], [5.51, 1.13, 29.14], [9.81, 5.65, 29.14], [10.0, 8.03, 29.09], [7.79, 4.79, 29.59], [8.04, 2.57, 29.94], [8.02, 7.2, 30.06], [7.07, 2.49, 40.86], [8.11, 3.73, 40.01], [9.16, 4.96, 39.03], [9.15, 4.96, 37.07], [9.13, 4.95, 35.1], [7.1, 2.51, 34.11], [8.17, 3.76, 33.22], [1.64, 3.61, 31.44], [1.68, 0.66, 40.86], [2.72, 1.89, 40.01], [3.78, 3.13, 39.03], [3.76, 3.12, 37.07], [3.76, 3.13, 35.07], [1.72, 0.7, 34.11], [2.76, 1.95, 33.16], [3.3, 1.93, 30.15], [4.38, 1.58, 40.86], [5.42, 2.81, 40.01], [6.47, 4.04, 39.03], [6.46, 4.04, 37.07], [6.44, 4.02, 35.07], [4.41, 1.62, 34.12], [5.47, 2.84, 33.14], [5.93, 2.81, 30.96], [5.14, 7.07, 40.86], [6.18, 8.31, 40.01], [3.39, 0.38, 39.03], [3.38, 0.38, 37.07], [3.35, 0.39, 35.07], [5.17, 7.11, 34.11], [6.25, 8.36, 33.16], [6.35, 8.51, 31.04], [7.84, 7.99, 40.86], [5.03, 0.06, 40.01], [6.08, 1.3, 39.03], [6.07, 1.29, 37.07], [6.06, 1.29, 35.07], [7.87, 8.03, 34.15], [5.07, 0.1, 33.22], [9.01, 9.19, 31.18], [10.53, 8.91, 40.86], [7.72, 0.98, 40.01], [1.08, 2.21, 39.03], [1.07, 2.21, 37.07], [1.05, 2.19, 35.08], [10.57, 8.93, 34.13], [7.78, 0.97, 33.14], [7.78, 0.61, 30.99], [7.45, 5.24, 40.86], [8.49, 6.47, 40.01], [9.55, 7.71, 39.03], [9.53, 7.71, 37.07], [9.52, 7.71, 35.1], [7.5, 5.26, 34.16], [8.56, 6.5, 33.24], [9.64, 6.43, 31.41], [10.15, 6.16, 40.86], [3.49, 7.39, 40.01], [4.55, 8.63, 39.03], [4.53, 8.62, 37.07], [4.52, 8.62, 35.06], [10.19, 6.18, 34.18], [3.51, 7.41, 33.17], [4.26, 7.09, 30.17], [2.07, 3.41, 40.86], [3.11, 4.64, 40.01], [4.16, 5.88, 39.03], [4.15, 5.87, 37.07], [4.15, 5.86, 35.07], [2.11, 3.43, 34.17], [3.13, 4.68, 33.16], [3.9, 4.52, 30.26], [4.76, 4.33, 40.86], [5.8, 5.56, 40.01], [6.85, 6.79, 39.03], [6.84, 6.79, 37.07], [6.81, 6.79, 35.08], [4.8, 4.35, 34.11], [5.86, 5.59, 33.19], [6.29, 5.7, 31.21]], "largest_force_eV_per_A": 0.046}, "notes_on_the_results": {"warnings": ["Alone, the slab of FeSi₂ has states deep in its gap, as a face that isn't fully reconstructed does. Its bare levels, the dipole and the work may therefore be far from a real surface's, and so may the line-up where the crystals hardly bond.", "The joined cell has rearranged, moving an atom of Pd in PdCoO₂ by 1.3 Å, and another search could end elsewhere.", "The crystals have begun to react or mix, and the values include that. These atoms have lost at least half of their shortest bonds to their own crystal, and are bonded to the other: 2 Pd of PdCoO₂ (from O to Si) and 1 Pd of PdCoO₂ (from O to Fe)."]}, "run_times": ["structure search with the learned potential PET-MAD and D3 (212 atoms): 843 s on 16 vCPUs (Intel Xeon).", "r²SCAN+rVV10 potentials and edges of a bulk crystal in our DFT code (24 atoms): 9 s on 16 vCPUs (AMD EPYC).", "HSE06 band edges of a bulk crystal in our DFT code (24 atoms): 19 s on 16 vCPUs (AMD EPYC).", "r²SCAN+rVV10 relaxation of a slab in our DFT code, 7 runs (80 to 212 atoms): 131 to 2,622 s each on 16 vCPUs (Intel Xeon).", "r²SCAN+rVV10 single point of a slab in our DFT code, 3 runs (212 atoms): 545 to 559 s each on 60 vCPUs (AMD EPYC).", "r²SCAN+rVV10 single point of a slab in our DFT code, 4 runs (80 to 132 atoms): 150 to 870 s each on 16 vCPUs (Intel Xeon)."]}